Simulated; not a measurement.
{"formula": "P2TeSe6", "space_group": "R3", "property": "band gap", "method": {"name": "HSE06, without phonons or spin–orbit coupling, but for the values that name the coupling", "program": "dft", "known_error": "In our tests on 150 semiconductors to which it gave 1 to 4 eV, HSE06 missed the measured gap by 0.3 eV on average, and was up to about 1 eV too narrow in ionic ones."}, "notes": ["HSE06's band edges were sought on its k-mesh, at points where the ground state's bands lie at or near their edges, and where its own levels pointed to a narrower gap. So a place that symmetry doesn't fix is usually taken from those bands, and is only rough.", "The change that spin–orbit coupling makes to the gap is from HSE06 made self-consistent with it.", "In our tests on 16 gaps under 4 eV, HSE06 with the coupling was 0.2 eV narrower than measured on average, and it can be 1 eV narrower in an ionic crystal.", "Coordinates of k are in the reciprocal axes of the conventional cell."], "values": {"band_gap_eV": 1.84, "gap_type": "indirect", "valence_top_at": "near k = (0.21, −0.17, 1.39)", "conduction_bottom_at": "near k = (0.2, 0.2, 0)", "least_direct_gap_eV": 2.01, "least_direct_gap_at": "near k = (0.32, −0.15, 0.16)", "band_gap_with_spin_orbit_eV": 1.58, "least_direct_gap_with_spin_orbit_eV": 1.75}, "structure": {"cell": {"a": 6.466, "c": 20.009}, "sites": [["P", "3a", 0, 0, 0], ["P", "3a", 0, 0, 0.112], ["Te", "3a", 0, 0, 0.3881], ["Se", "9b", 0.0106, 0.6709, 0.8098], ["Se", "9b", 0.0183, 0.3342, 0.6357]], "relaxed_in": "r²SCAN+rVV10", "starting_structure": "a guess, made by putting other elements into another crystal's structure, and relaxing or resizing it with learned potentials"}, "ground_state": {"method": "r²SCAN+rVV10", "program": "dft", "energy_above_hull_meV_per_atom": 0, "band_gap_eV": 1.52, "band_gap_with_spin_orbit_eV": 1.3, "magnetic_order": "none"}, "run_times": {"this_property": ["HSE06 single point with band energies, 2 runs (9 atoms): 27 s (16 k-points, bands at 5 k-points) and 33 s (50 k-points, bands at 7 k-points) on 16 vCPUs (AMD EPYC).", "HSE06+SOC single point with band energies (9 atoms, 16 k-points, bands at 5 k-points): 2.8 min on 16 vCPUs (AMD EPYC).", "Together these used 61 vCPU-minutes."]}}